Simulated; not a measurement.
{"material": "amorphous Si₆₃Al₃₇ oxynitride with 10% N", "family": "silicate, aluminate and oxynitride glasses", "design": {"Al": 37, "Mg": 0, "Sr": 0, "La": 0, "Y": 0, "Sc": 0, "Ta": 0, "Ti": 0, "nitrogen": 10}, "nominal_atomic_percent": {"Si": 23.09, "Al": 13.56, "O": 57.02, "N": 6.33}, "method": "One small cell of this glass, which a learned potential quenched from the melt. r²SCAN in the DFT code relaxed the atoms without spin, in a cell whose volume the potential had set, and HSE06 was run on the result. A gap lies between a cell's highest filled and lowest empty levels at Γ, so tail and defect states count. The formation energy is from the elements' crystals and O₂ and N₂ molecules, with no correction. The quench is many orders of magnitude faster than any real melt's, and the glass has no hydrogen or pores, so a deposited film may be denser or lighter. This composition may crystallise, unmix or lose nitrogen when it is really melted.", "check_against_measurements": "None of these values has been checked against measurements.", "atoms_in_the_cell": {"Al": 11, "N": 5, "O": 45, "Si": 18}, "shows_crystalline_order": false, "formation_energy_ev_per_atom": -2.753, "r2scan_gap_ev": 4.136, "hse06_gap_ev": 5.128, "relaxation": {"converged": true, "steps": 6, "energy_change_ev": -0.11, "largest_force_left_ev_per_angstrom": 0.028}, "structure_from_the_learned_potential": {"cubic_cell_side_angstrom": 10.144, "positions_angstrom": {"Al": [[2.987, 1.727, 10.06], [2.371, 5.209, 9.698], [0.859, 6.534, 5.287], [6.526, 9.696, 3.333], [3.002, 7.798, 4.5], [0.824, 3.077, 9.097], [5.85, 2.056, 8.868], [4.849, 2.081, 3.455], [8.117, 7.146, 2.432], [8.977, 4.232, 1.507], [4.468, 0.337, 7.539]], "N": [[0.835, 1.157, 5.433], [1.24, 6.344, 0.593], [6.366, 9.898, 5.121], [9.518, 0.577, 0.546], [2.548, 3.533, 6.099]], "O": [[2.351, 3.404, 10.002], [5.011, 6.048, 1.892], [2.93, 0.765, 1.325], [9.633, 0.376, 7.869], [9.18, 9.351, 5.204], [5.088, 8.905, 7.349], [5.175, 0.469, 2.608], [9.78, 7.161, 6.377], [1.583, 6.696, 3.542], [7.154, 7.654, 6.148], [6.098, 2.315, 4.644], [8.671, 7.056, 4.03], [1.538, 8.557, 5.202], [3.151, 8.951, 3.207], [3.271, 1.816, 4.144], [7.946, 5.714, 1.212], [8.977, 6.887, 9.351], [3.152, 0.87, 6.629], [9.506, 3.297, 10.086], [8.176, 2.745, 1.881], [4.246, 4.934, 4.242], [7.291, 1.719, 9.681], [0.47, 9.878, 3.048], [1.443, 1.3, 9.188], [8.264, 1.711, 6.044], [4.679, 7.757, 5.017], [4.372, 1.075, 9.162], [0.735, 8.772, 9.51], [0.16, 2.82, 7.358], [2.623, 6.276, 5.765], [4.404, 8.644, 1.042], [5.935, 1.41, 7.201], [6.506, 7.991, 2.617], [0.3, 4.873, 5.576], [8.02, 10.085, 2.613], [6.525, 7.528, 0.173], [5.16, 3.575, 8.98], [2.737, 4.884, 2.051], [1.245, 4.746, 8.262], [4.858, 3.349, 2.262], [3.917, 5.826, 9.214], [6.673, 5.562, 8.724], [0.066, 4.849, 2.484], [9.372, 8.117, 1.459], [4.795, 5.083, 6.817]], "Si": [[0.552, 9.752, 4.694], [5.761, 8.505, 5.935], [3.583, 4.926, 5.735], [1.369, 5.75, 2.222], [9.431, 9.787, 1.973], [2.497, 1.837, 5.538], [8.507, 1.977, 0.514], [8.627, 7.809, 5.501], [9.742, 1.412, 6.6], [6.709, 1.308, 5.722], [0.263, 0.157, 9.279], [1.063, 4.121, 6.719], [0.099, 7.459, 0.077], [5.106, 5.063, 8.428], [7.519, 6.371, 9.804], [4.254, 4.779, 2.613], [5.459, 7.503, 1.398], [3.793, 9.801, 2.056]]}}, "structure_relaxed_by_dft": {"cubic_cell_side_angstrom": 10.144, "positions_angstrom": {"Al": [[2.983, 1.718, 10.054], [2.381, 5.216, 9.688], [0.872, 6.539, 5.299], [6.524, 9.7, 3.337], [3.033, 7.815, 4.52], [0.825, 3.089, 9.074], [5.852, 2.049, 8.849], [4.851, 2.107, 3.456], [8.133, 7.139, 2.456], [8.992, 4.221, 1.526], [4.469, 0.308, 7.529]], "N": [[0.844, 1.14, 5.437], [1.223, 6.35, 0.575], [6.35, 9.896, 5.121], [9.51, 0.581, 0.56], [2.551, 3.528, 6.116]], "O": [[2.353, 3.401, 9.98], [5.008, 6.058, 1.925], [2.912, 0.754, 1.323], [9.597, 0.409, 7.883], [9.19, 9.349, 5.245], [5.091, 8.874, 7.35], [5.177, 0.488, 2.606], [9.795, 7.144, 6.41], [1.608, 6.686, 3.537], [7.171, 7.644, 6.183], [6.098, 2.333, 4.641], [8.703, 7.092, 4.046], [1.536, 8.533, 5.211], [3.166, 8.996, 3.251], [3.268, 1.848, 4.125], [7.96, 5.721, 1.212], [8.955, 6.905, 9.329], [3.178, 0.855, 6.594], [9.519, 3.282, 10.108], [8.143, 2.758, 1.889], [4.197, 4.883, 4.23], [7.301, 1.733, 9.669], [0.469, 9.848, 3.068], [1.426, 1.298, 9.185], [8.256, 1.716, 6.036], [4.719, 7.731, 4.998], [4.368, 1.066, 9.151], [0.705, 8.775, 9.486], [0.16, 2.824, 7.336], [2.627, 6.267, 5.791], [4.397, 8.647, 1.069], [5.927, 1.4, 7.189], [6.53, 7.998, 2.604], [0.3, 4.874, 5.544], [8.026, 10.11, 2.632], [6.496, 7.519, 0.158], [5.147, 3.566, 8.981], [2.74, 4.892, 1.995], [1.238, 4.741, 8.249], [4.864, 3.359, 2.234], [3.928, 5.827, 9.207], [6.678, 5.541, 8.72], [0.078, 4.861, 2.494], [9.374, 8.122, 1.46], [4.796, 5.068, 6.813]], "Si": [[0.554, 9.732, 4.713], [5.78, 8.491, 5.939], [3.581, 4.917, 5.737], [1.382, 5.764, 2.215], [9.428, 9.795, 1.99], [2.506, 1.849, 5.53], [8.494, 1.983, 0.522], [8.646, 7.799, 5.545], [9.732, 1.411, 6.579], [6.7, 1.305, 5.712], [0.237, 0.166, 9.277], [1.054, 4.13, 6.695], [0.076, 7.466, 0.067], [5.104, 5.047, 8.416], [7.501, 6.376, 9.796], [4.241, 4.774, 2.609], [5.46, 7.512, 1.407], [3.796, 9.813, 2.074]]}}, "run_times": ["a learned potential's quench at 7 K/ps in LAMMPS, 4 melts to a run, 4 runs (401 atoms): 5,057 to 5,451 s each on 4 vCPUs (AMD EPYC).", "a learned potential's quench of 6 small cells in LAMMPS (79 atoms): 292 s on 4 vCPUs (AMD EPYC).", "r²SCAN relaxation, 6 runs (79 to 82 atoms): 26 to 85 s each on 16 vCPUs (AMD EPYC).", "r²SCAN single point, 6 runs (79 to 82 atoms): 5 to 9 s each on 16 vCPUs (AMD EPYC, Intel Xeon).", "HSE06 single point, 6 runs (79 to 82 atoms): 13 to 28 s each on 16 vCPUs (AMD EPYC)."]}